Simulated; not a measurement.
{"property": "cleavage with guests", "host": "Co", "host_structure": "hcp", "plane": "(0 0 0 1)", "guest": "O between sites", "coverage": "4.78 per nm², which is 1 in 4 of the plane's own cells", "series": ["The cleavage of hcp Co on (0 0 0 1), with guests between sites, 1 in 4 cells", "The cleavage of hcp Co on (0 0 0 1), with O between sites"], "definition": "The guests lie in an ordered sheet at the cut. The work of separation is the energy to part the crystal at a cut, per unit area, and so is the sum of the two new faces' energies. The rigid one moves the two sides apart with no atom relaxed, and the traction is its slope with the opening. The relaxed work's change for each guest is the guest's energy on the new face less that in the crystal, which is the segregation energy in Rice and Wang's theory of embrittlement. A negative one weakens the crystal. The number of guests is fixed, as in a fast fracture, and every cell is neutral. The relaxed work takes them from their lowest form in the crystal to their lowest on a face, and the rigid one parts the crystal as it has relaxed around them. The rigid values are those of one cut. The cut one layer further along, or one that leaves the guests on the other half, can be weaker. Other defects of the same atoms in the crystal, such as a guest on a host atom's site, with that atom pushed out, weren't searched, and may be lower. The z axis is the plane's normal, so a slab's upper face is (0 0 0 1).", "method": "PBEsol in VASP 6.6.1 (a patched build), on 32 sites that are 15.9 Å thick, in a cell of 4.91 × 4.91 Å at 60°, with about 12.5 Å of vacuum once they're apart. The learned potential PET-OMat ranked the plane's cuts, of which PBEsol's lowest was taken, and searched the clean faces for a reconstruction in this cell. PET-MAD then relaxed the guest from a grid over the faces and from just under them, and from the crystal's empty spheres near the cut, in 138 relaxations. PBEsol relaxed the lowest forms, and every value and structure here is DFT's. In the crystal the plane's lattice and the cell's lean were held, and its height relaxed on the coarser mesh, so the traction at no opening isn't quite zero. The guest was given no moment of its own in its relaxations. Proposed forms in which a layer peels off, or a whole dense plane of a clean face slides onto other sites, were left out, since in a metastable crystal they begin another phase. The slab's middle, with 8 of its atoms, was held as in the crystal. The rest was relaxed on 36 k-points, and the energy is on 81 k-points, with Methfessel–Paxton smearing of 0.16 eV and, where its faces differ, a dipole correction. A relaxation had that only if the slab has a gap and its two vacuum levels differ by over 1 eV. The closed cell has the same points in the plane, and its cut was opened by lengthening its third vector, with fewer points along that as it opens, which can move the curve's tail by up to 3% of the work. All values are from plane waves to 600 eV and the PAW datasets Co_sv_GW and O_GW_new. Stresses were corrected for the basis's Pulay stress. The runs had collinear spin, from a ferromagnetic start. r²SCAN, RPBE and r²SCAN+rVV10 repeated the key energies, and the traction at PBEsol's peak, as single points on its structures, strained to their own lattices, but for r²SCAN+rVV10, which is on r²SCAN's. The other functionals had the starting moments of PBEsol's magnetic states, and tried no others. Bader's charges are from critic2. Neighbours are listed out to 2.98 Å, or to 1.22 times the nearest one's distance if that is more, and gaps are those on the k-mesh. There is no spin–orbit coupling, zero-point motion or temperature.", "known_errors": "Values of this sort haven't been checked against measurements. In a few tests, a finer k-mesh, a thicker slab or single points in a second code, our DFT code, moved a guest's change in the relaxed work by about 0.01 eV, or under 1% of its cell's work. A harder search of 9 random cases moved none by over 0.01 eV. Those forms are included, but a face, or a guest on a site, may have a lower one too. The changes in the rigid work and the traction depend far more on the guest's form, and on how it lies to the cut: with N in AlN, two equally low forms give the first as 0.0 and −1.0 eV. r²SCAN overstates ferromagnetic metals' moments, so PBEsol is the main method here.", "change_in_the_relaxed_work_eV_per_guest": {"PBEsol": -2.81, "r2SCAN": -2.64, "RPBE": -2.75, "r2SCAN+rVV10": -2.61}, "agreement_on_that_change": "The methods agree on the sign. They span 0.2 eV, or 7% of their mean size.", "change_in_the_relaxed_work_percent": {"PBEsol": -42.4, "r2SCAN": -45.6, "RPBE": -52.9, "r2SCAN+rVV10": -39.1}, "change_in_the_rigid_work_eV_per_guest": {"PBEsol": -2.43, "r2SCAN": -2.22, "RPBE": -2.41, "r2SCAN+rVV10": -2.2}, "change_in_the_peak_traction_percent": {"PBEsol": -26.5, "r2SCAN": -30.9, "RPBE": -32.3, "r2SCAN+rVV10": -28.7}, "agreement_on_the_traction's_change": "The methods agree on the sign. They span 5.8 percentage points, or 20% of their mean size.", "relaxed_work_of_separation_J_per_m2": {"with_guests": {"PBEsol": 2.92, "r2SCAN": 2.38, "RPBE": 1.788, "r2SCAN+rVV10": 3.09}, "clean": {"PBEsol": 5.07, "r2SCAN": 4.38, "RPBE": 3.8, "r2SCAN+rVV10": 5.07}}, "peak_traction_GPa": {"with_guests": {"PBEsol": 26.7, "r2SCAN": 24.0, "RPBE": 19.6, "r2SCAN+rVV10": 26.3}, "clean": {"PBEsol": 36.3, "r2SCAN": 34.7, "RPBE": 28.9, "r2SCAN+rVV10": 36.9}}, "cut": {"bonds_broken_in_the_cell": "12 Co–Co of 2.44 Å", "outermost_atoms": "4 Co on both faces", "gap_between_its_atomic_planes_ang": 1.98}, "perfect_crystal_PBEsol": {"space_group": "P6_3/mmc (194)", "conventional_cell_to_which_the_indices_refer": {"a_ang": 2.457, "c_ang": 3.969, "gamma": 120.0}, "atoms": [{"element": "Co", "neighbours_ang": "6 Co at 2.439, 6 Co at 2.457", "bader_charge_e": 0.0, "moment_muB": 1.64}]}, "guest_in_the_crystal_PBEsol": {"distance_from_the_cut's_middle_ang": 0.0, "neighbours_ang": "6 Co at 1.875", "bader_charge_e": -1.1, "moment_muB": 0.12, "expansion_along_the_normal_ang": 0.24, "starts_on_the_coarser_mesh": [{"start": "one of the search's", "ended": "as the one given"}, {"start": "one of the search's", "energy_eV": 0.58, "distance_from_the_cut's_middle_ang": 0.24, "neighbours_ang": "4 Co at 1.756, 6 Co at 2.818, 1 Co at 2.892, 3 Co at 2.932", "moment_muB": 0.03}, {"start": "a shake of the best", "energy_eV": 0.0}], "structure": {"cell_ang": [[4.915, 0.0, 0.0], [2.457, 4.256, 0.0], [0.0, 0.0, 16.119]], "atoms_ang": ["Co -1.276 -0.763 1.130", "Co -1.212 0.701 3.101", "Co -1.205 -0.722 5.091", "Co -1.205 0.697 7.076", "Co -1.205 -0.722 9.055", "Co -1.205 0.697 11.041", "Co -1.212 -0.726 13.030", "Co -1.276 0.738 15.001", "Co 0.024 1.488 1.130", "Co 0.024 2.825 3.123", "Co 0.024 1.406 5.091", "Co 0.024 2.825 7.074", "Co 0.024 1.406 9.055", "Co 0.024 2.825 11.046", "Co 0.024 1.415 13.030", "Co 0.024 2.825 15.060", "Co 1.323 -0.763 1.130", "Co 1.260 0.701 3.101", "Co 1.252 -0.722 5.091", "Co 1.252 0.697 7.076", "Co 1.252 -0.722 9.055", "Co 1.252 0.697 11.041", "Co 1.260 -0.726 13.030", "Co 1.323 0.738 15.001", "Co 2.481 1.406 1.072", "Co 2.481 2.816 3.101", "Co 2.481 1.406 5.085", "Co 2.481 2.826 7.076", "Co 2.481 1.406 9.057", "Co 2.481 2.825 11.041", "Co 2.481 1.406 13.008", "Co 2.481 2.743 15.001", "O 0.024 -0.012 16.125"]}}, "guest_on_a_face_PBEsol": {"face": "upper", "height_over_the_host's_outermost_atom_ang": 1.1, "neighbours_ang": "3 Co at 1.826", "bader_charge_e": -0.9, "moment_muB": 0.11, "work_function_eV": {"upper_face": 5.57, "lower_face": 5.14}, "moment_muB_per_cell": 51.24, "starts_on_the_coarser_mesh": [{"start": "one of the search's", "ended": "as the one given"}, {"start": "one of the search's", "energy_eV": 0.09, "face": "upper", "height_over_the_host's_outermost_atom_ang": 1.12, "neighbours_ang": "3 Co at 1.834", "moment_muB": 0.14}, {"start": "a shake of the best", "energy_eV": 0.0}], "structure": {"cell_ang": [[4.915, 0.0, 0.0], [2.457, 4.256, 0.0], [0.0, 0.0, 26.4]], "atoms_ang": ["Co -1.229 -0.709 6.298", "Co -1.229 0.710 8.224", "Co -1.228 -0.709 10.237", "Co -1.229 0.710 12.203", "Co -1.229 -0.709 14.188", "Co -1.227 0.709 16.154", "Co -1.229 -0.709 18.167", "Co -1.193 0.689 20.128", "Co 0.000 1.419 6.298", "Co 0.000 2.838 8.225", "Co 0.000 1.418 10.237", "Co 0.000 2.838 12.203", "Co 0.000 1.419 14.188", "Co 0.000 2.838 16.170", "Co 0.000 1.420 18.167", "Co 0.000 2.838 20.057", "Co 1.229 -0.709 6.298", "Co 1.229 0.710 8.224", "Co 1.228 -0.709 10.237", "Co 1.229 0.710 12.203", "Co 1.229 -0.709 14.188", "Co 1.227 0.709 16.154", "Co 1.229 -0.709 18.167", "Co 1.193 0.689 20.128", "Co 2.457 1.419 6.293", "Co 2.457 2.837 8.224", "Co 2.457 1.419 10.238", "Co 2.457 2.838 12.203", "Co 2.457 1.419 14.188", "Co 2.457 2.839 16.154", "Co 2.457 1.419 18.141", "Co 2.457 2.879 20.128", "O 2.457 1.419 21.224"]}}, "clean_slab_PBEsol": {"work_function_eV": 5.13, "moment_muB_per_cell": 51.3, "largest_move_from_the_crystal's_sites_ang": 0.04}, "rigid_opening_with_guests_PBEsol": {"columns": ["opening_ang", "energy_J_per_m2", "traction_GPa", "largest_moment_muB"], "rows": ["0 | 0.0 | 0.18 | 1.75", "0.25 | 0.338 | 22.3 | 1.74", "0.45 | 0.845 | 26.7 | 1.76", "0.65 | 1.369 | 24.9 | 1.78", "0.9 | 1.934 | 19.9 | 1.78", "1.4 | 2.671 | 10.2 | 1.82", "2.2 | 3.131 | 2.83 | 1.84", "apart | 3.282 | – | 1.85"]}, "rigid_opening_clean_PBEsol": {"columns": ["opening_ang", "energy_J_per_m2", "traction_GPa", "largest_moment_muB"], "rows": ["0 | 0.0 | -0.28 | 1.64", "0.25 | 0.416 | 28.7 | 1.7", "0.45 | 1.076 | 35.7 | 1.74", "0.54 | 1.403 | 36.3 | 1.75", "0.65 | 1.801 | 35.6 | 1.76", "0.9 | 2.638 | 30.7 | 1.77", "1.4 | 3.866 | 18.5 | 1.77", "2.2 | 4.782 | 6.15 | 1.76", "apart | 5.146 | – | 1.75"]}, "run_times": ["PBEsol relaxation of the crystal, in VASP (2 atoms): 621 s on 16 vCPUs (AMD EPYC).", "a search of cuts and their faces on the learned potential PET-OMat (8 atoms): 59 s on 16 vCPUs (Intel Xeon).", "PBEsol relaxation of a slab, in VASP (8 atoms): 302 s on 16 vCPUs (AMD EPYC).", "PBEsol relaxation of a slab, from a shake, in VASP (8 atoms): 1,439 s on 16 vCPUs (AMD EPYC).", "a search of faces in a wider cell on the learned potential PET-OMat (32 atoms): 174 s on 16 vCPUs (AMD EPYC).", "PBEsol relaxation of a slab, in VASP, 3 runs (32 to 33 atoms): 1,550 to 3,195 s each on 32 vCPUs (AMD EPYC).", "PBEsol relaxation of a slab, from a shake, in VASP, 2 runs (32 to 33 atoms): 9,227 to 11,668 s each on 32 vCPUs (AMD EPYC).", "a search of a guest's sites on the learned potential PET-MAD (32 atoms): 68 s on 16 vCPUs (Intel Xeon).", "PBEsol single point of the closed cell, in VASP, 3 runs (32 to 33 atoms): 987 to 1,565 s each on 32 vCPUs (AMD EPYC, Intel Xeon).", "PBEsol single point of a slab, in VASP, 4 runs (32 to 33 atoms): 1,635 to 4,047 s each on 32 vCPUs (AMD EPYC, Intel Xeon).", "PBEsol single point of a partly opened cut, in VASP, 13 runs (32 to 33 atoms): 1,065 to 2,344 s each on 32 vCPUs (AMD EPYC, Intel Xeon).", "r²SCAN relaxation of the crystal, in VASP (2 atoms): 538 s on 16 vCPUs (AMD EPYC).", "r²SCAN single point of the closed cell, in VASP, 2 runs (32 to 33 atoms): 1,432 to 2,558 s each on 32 vCPUs (AMD EPYC).", "r²SCAN single point of a slab, in VASP, 4 runs (32 to 33 atoms): 1,884 to 4,775 s each on 32 vCPUs (AMD EPYC, Intel Xeon).", "r²SCAN single point of a partly opened cut, in VASP, 2 runs (32 to 33 atoms): 2,557 to 2,935 s each on 32 vCPUs (AMD EPYC, Intel Xeon).", "RPBE relaxation of the crystal, in VASP (2 atoms): 219 s on 16 vCPUs (AMD EPYC).", "RPBE single point of the closed cell, in VASP, 2 runs (32 to 33 atoms): 1,320 to 1,704 s each on 32 vCPUs (AMD EPYC, Intel Xeon).", "RPBE single point of a slab, in VASP, 4 runs (32 to 33 atoms): 1,266 to 3,551 s each on 32 vCPUs (AMD EPYC, Intel Xeon).", "RPBE single point of a partly opened cut, in VASP, 2 runs (32 to 33 atoms): 1,412 to 1,593 s each on 32 vCPUs (Intel Xeon).", "r²SCAN+rVV10 single point of the closed cell, in VASP, 2 runs (32 to 33 atoms): 2,152 to 3,400 s each on 32 vCPUs (Intel Xeon).", "r²SCAN+rVV10 single point of a slab, in VASP, 4 runs (32 to 33 atoms): 2,270 to 5,563 s each on 32 vCPUs (AMD EPYC, Intel Xeon).", "r²SCAN+rVV10 single point of a partly opened cut, in VASP, 2 runs (32 to 33 atoms): 3,358 to 4,546 s each on 32 vCPUs (AMD EPYC).", "a search of a guest's sites under the faces on the learned potential PET-MAD (32 atoms): 32 s on 16 vCPUs (AMD EPYC).", "a search of a guest's sites in the crystal on the learned potential PET-MAD (32 atoms): 144 s on 16 vCPUs (AMD EPYC).", "PBEsol relaxation of the crystal with its guest, in VASP, 2 runs (33 atoms): 5,392 to 6,238 s each on 32 vCPUs (AMD EPYC).", "PBEsol relaxation of the crystal with its guest, from a shake, in VASP (33 atoms): 13,611 s on 32 vCPUs (AMD EPYC)."]}